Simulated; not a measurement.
{"formula": "BeAl2Po4", "space_group": "I-4", "property": "band gap", "method": {"name": "HSE06, without phonons or spin–orbit coupling, but for the values that name the coupling", "program": "dft", "known_error": "We have no test against measurement on compounds of Po or At, and in our tests on 56 of Tl, Pb or Bi, HSE06 without spin–orbit coupling missed the measured gap by 0.5 eV on average, and was usually too wide."}, "notes": ["The change that spin–orbit coupling makes to the gap is from HSE06 made self-consistent with it.", "The gap with the coupling is the one to compare with measurement.", "In our tests on 16 gaps under 4 eV, HSE06 with the coupling was 0.2 eV narrower than measured on average, and it can be 1 eV narrower in an ionic crystal.", "The remaining notes are on the crystal's structure and ground state.", "Nearly all the compounds of Po from which the hull is built are copies of like elements' compounds, so a missing competing phase is likelier than usual."], "values": {"band_gap_eV": 1.61, "gap_type": "direct", "valence_top_at": "Γ", "conduction_bottom_at": "Γ", "least_direct_gap_eV": 1.61, "band_gap_with_spin_orbit_eV": 0.75, "least_direct_gap_with_spin_orbit_eV": 0.75}, "structure": {"cell": {"a": 6.035, "c": 12.092}, "sites": [["Be", "2a", 0, 0, 0], ["Al", "2b", 0, 0, 0.5], ["Al", "2c", 0, 0.5, 0.25], ["Po", "8g", 0.2164, 0.2581, 0.8703]], "relaxed_in": "r²SCAN+rVV10", "starting_structure": "a guess, made by putting other elements into another crystal's structure, with its cell estimated from like compounds, by learned potentials and a fit to DFT's volumes"}, "ground_state": {"method": "r²SCAN+rVV10", "program": "dft", "energy_above_hull_meV_per_atom": 0, "band_gap_eV": 1.4, "band_gap_with_spin_orbit_eV": 0.61, "magnetic_order": "none"}, "run_times": {"this_property": ["HSE06 single point with band energies (7 atoms, 75 k-points, bands at 4 k-points): 49 s on 16 vCPUs (Intel Xeon).", "HSE06 single point (7 atoms, 16 k-points): 10 s on 16 vCPUs (Intel Xeon).", "HSE06+SOC single point (7 atoms, 16 k-points): 44 s on 16 vCPUs (Intel Xeon).", "Together these used 27 vCPU-minutes."]}}